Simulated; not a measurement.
{"material": "P2₁/c As₂Se₃(010) on Pmc2₁ ScAlN₂(110) [wurtzite (10-10)]", "family": "junctions of semiconductors and insulators", "design": {"substrate": "ScAlN2", "film": "As2Se3", "fit": 1}, "method": "One abrupt interface between two stoichiometric slabs in vacuum, at 0 K, with the film strained to the substrate. Indices are on the axes of each space group's standard setting. Each crystal was relaxed beforehand in r²SCAN+rVV10 in VASP. The learned potential PET-MAD ranked its faces and endings, and with D3 chose the arrangement, and but for magnetic metals and some other magnets set the film's thinning and inner displacements and each slab's far face, which DFT holds as they are. r²SCAN+rVV10 in our DFT code (PAW, 480 eV, dipole correction) relaxed up to 6 Å on each side of the interface, and the same atoms of each slab alone, for up to three pairs of endings. The values are those of the pair with the highest work of separation less the cost of its two cuts, which is the potential's less what the bare slabs gain in DFT. Band edges are those of the unstrained bulk crystals in HSE06, plus any spin–orbit shift from r²SCAN in VASP, lined up by the atoms' potentials in each slab's middle, and followed to the interface along any field there.", "check_against_measurements": {"summary": "The valence offsets were compared with published measurements on 103 pairs, whatever face was measured, and the conduction offsets on 40, many of them derived from measured gaps. They were 0.91 and 0.93 eV off (root mean square). Half of the valence offsets were within 0.38 eV, but 19 missed by over 1 eV, and the worst by 3.9 eV. Sorted afterwards, those with a face that is said to be made neutral by a partly filled plane, or with a warning of a field, did no better than predicting no change, and those with a gap of over 6 eV were about 1.2 eV off. The work and the dipole are unchecked. About a fifth of the library was added after this comparison: most of its magnets, ordered alloys and semimetals, every crystal of over 24 atoms, and those with Pr, Nd or a noble gas.", "properties": {"valence offset": {"bar": "missed, with a mean error in a change of 0.92 eV, against a bar of 0.35 and 1.76 for predicting no change", "least_change_taken_as_resolved": "0.95 eV"}, "conduction offset": {"bar": "missed, with a mean error in a change of 0.70 eV, against a bar of 0.35 and 1.42 for predicting no change", "least_change_taken_as_resolved": "0.95 eV"}}}, "warnings": ["ScAlN₂ is a small ordered cell, which stands for a crystal whose mixed atoms are usually disordered. Its gap and band edges may differ from a random one's by a few tenths of an eV.", "Nothing tests how far the two crystals would react in time, or whether this interface could be grown. Other faces, endings or oxygen contents can give very different values."], "caution": "Some of these results are doubtful; see the notes after them.", "substrate": {"formula": "ScAlN2", "space_group": "Pmc2_1", "lattice_lengths_A": [3.322, 5.916, 4.934], "face": "(110)", "cells_in_the_ending": 1, "outer_planes_before_relaxing": "ScAlN₂, ScAlN₂ at 1.0 Å, ScAlN₂ at 3.0 Å", "on_the_relaxed_bare_face": "each element's outermost atom lies at a depth of 0.0 Å for Sc, 0.1 Å for N and 0.5 Å for Al", "hse06_gap_eV": 4.21, "r2scan_rvv10_gap_without_spin_orbit_coupling_eV": 3.37, "spin_orbit_coupling_included": false, "bare_ionisation_energy_eV": 5.17, "bare_electron_affinity_eV": 0.96}, "film": {"formula": "As2Se3", "space_group": "P2_1/c", "lattice_lengths_A": [4.306, 9.982, 12.828], "face": "(010)", "cells_in_the_ending": 1, "outer_planes_before_relaxing": "Se₂, As₂Se at 1.0 Å, As₂Se at 2.2 Å, Se₂ at 3.0 Å", "on_the_relaxed_bare_face": "each element's outermost atom lies at a depth of 0.0 Å for Se and 0.9 Å for As", "note": "The lattice lengths are the unstrained crystal's, and the bare levels the strained film's.", "hse06_gap_eV": 1.96, "r2scan_rvv10_gap_without_spin_orbit_coupling_eV": 1.47, "spin_orbit_coupling_included": true, "bare_ionisation_energy_eV": 5.61, "bare_electron_affinity_eV": 3.64}, "fit": "2 cells of As₂Se₃(010) on 3 of ScAlN₂(110), with [100] along [1-11], in 100.4 Å² and 268 atoms; the film is strained by −0.8% and −3.0% in the plane and +1.2% along its normal", "values": {"valence_offset_eV": 0.36, "conduction_offset_eV": -1.88, "work_of_separation_J_per_m2": 0.79, "shortest_distance_across_A": 1.83, "interface_dipole_eV": 0.8, "alignment": "straddling (type I), with the lower conduction edge in As₂Se₃ and the higher valence edge in As₂Se₃"}, "standard_errors": {}, "definitions": {"valence_offset_eV": "The film's valence edge less the substrate's.", "conduction_offset_eV": "The film's conduction edge less the substrate's.", "work_of_separation_J_per_m2": "The energy to part the interface into two relaxed slabs, with the film still strained.", "shortest_distance_across_A": "The shortest distance between an atom of the substrate and one of the film.", "interface_dipole_eV": "How far joining raises the film's levels against the substrate's, from where a common vacuum level puts them."}, "search": ["the learned potential PET-MAD, with D3's dispersion, relaxed 32 placings, and has a work of separation of 0.84 J/m² for this one", "ScAlN₂ ends, before relaxing and in one cell of its face, in ScAlN₂, ScAlN₂ at 1.0 Å, ScAlN₂ at 3.0 Å", "As₂Se₃ ends, before relaxing and in one cell of its face, in Se₂, As₂Se at 1.0 Å, As₂Se at 2.2 Å, Se₂ at 3.0 Å", "ScAlN₂'s indices are on its ordered cell's axes, and its (110) is the (10-10) face of its parent wurtzite"], "other_endings": [], "bonding": "shortest distance across 1.83 Å (As–N, the film's atom first); contacts within 1.17 times their covalent radii and 0.7 Å of both atoms' shortest: As–N 1.0 per nm² at 1.83 Å, Se–Al 1.0 per nm² at 2.61 Å, Se–Sc 5.0 per nm² at 2.93–3.28 Å, As–Sc 2.0 per nm² at 2.99 Å", "structure": {"cell_A": [[4.934, 6.784, 0.0], [-9.868, 6.784, 0.0], [0.0, 0.0, 57.6]], "symbols": "N Sc Al N N Al Sc N N Sc Al N N Al Sc N N Sc Al N N Al Sc N N Sc Al N N Al Sc N N Sc Al N N Al Sc N N Sc Al N N Al Sc N N Sc Al N N Al Sc N N Sc Al N N Al Sc N N Sc Al N N Al Sc N N Sc Al N N Al Sc N N Sc Al N N Al Sc N N Sc Al N N Al Sc N N Sc Al N N Al Sc N N Sc Al N N Al Sc N N Sc Al N N Al Sc N N Sc Al N N Al Sc N N Sc Al N N Al Sc N N Sc Al N N Al Sc N N Sc Al N N Al Sc N N Sc Al N N Al Sc N N Sc Al N N Al Sc N Se Se As As Se Se As As Se Se Se Se As As Se Se As As Se Se Se Se As As Se Se As As Se Se Se Se As As Se Se As As Se Se Se Se As As Se Se As As Se Se Se Se As As Se Se As As Se Se Se Se As As Se Se As As Se Se Se Se As As Se Se As As Se Se Se Se As As Se Se As As Se Se Se Se As As Se Se As As Se Se", "substrate_atoms": 168, "positions_from_the_learned_potential_A": [[-5.37, 4.73, 6.97], [-2.42, 11.46, 6.81], [-2.27, 8.01, 7.29], [-0.53, 7.91, 6.93], [-7.93, 6.41, 7.74], [-4.9, 13.14, 7.78], [-0.01, 9.66, 7.8], [-2.77, 9.68, 7.9], [-5.26, 6.38, 9.74], [-7.41, 6.29, 9.77], [-2.37, 9.66, 9.82], [-0.5, 9.54, 9.83], [-2.96, 8.08, 10.63], [-4.86, 7.99, 10.7], [-4.94, 4.52, 10.74], [-2.78, 11.26, 10.79], [-0.31, 8.01, 12.61], [-2.47, 7.97, 12.63], [-2.38, 11.28, 12.68], [-5.43, 4.39, 12.73], [-2.96, 9.74, 13.54], [-4.84, 9.63, 13.6], [-4.94, 6.16, 13.65], [-7.71, 6.12, 13.67], [-0.31, 9.64, 15.5], [-2.47, 9.59, 15.53], [-7.31, 6.12, 15.57], [-5.43, 6.02, 15.63], [-2.96, 11.36, 16.44], [-4.84, 11.26, 16.5], [-0.0, 7.78, 16.54], [-2.77, 7.74, 16.57], [-5.24, 4.48, 18.4], [-2.47, 11.22, 18.42], [-2.38, 7.75, 18.47], [-0.5, 7.64, 18.53], [-7.9, 6.2, 19.33], [-4.84, 12.88, 19.39], [-0.0, 9.41, 19.44], [-2.77, 9.37, 19.46], [-5.24, 6.11, 21.28], [-7.41, 6.08, 21.32], [-2.39, 9.37, 21.35], [-0.51, 9.3, 21.42], [-2.95, 7.82, 22.22], [-4.82, 7.72, 22.24], [-4.97, 4.29, 22.33], [-2.79, 11.0, 22.3], [-0.34, 7.74, 24.18], [-2.53, 7.67, 24.25], [-2.43, 11.05, 24.2], [-5.47, 4.21, 24.35], [-2.93, 9.49, 25.08], [-4.72, 9.39, 24.82], [-4.95, 5.96, 25.34], [-7.83, 5.88, 25.0], [-5.37, 11.51, 6.97], [2.52, 4.68, 6.81], [-7.2, 8.01, 7.29], [-5.46, 7.91, 6.93], [1.93, 6.41, 7.74], [0.04, 6.36, 7.78], [-4.94, 9.66, 7.8], [-7.7, 9.68, 7.9], [4.61, 6.38, 9.74], [2.46, 6.29, 9.77], [-7.3, 9.66, 9.82], [-5.43, 9.54, 9.83], [-7.9, 8.08, 10.63], [0.08, 1.21, 10.7], [-4.94, 11.3, 10.74], [2.16, 4.48, 10.79], [-5.24, 8.01, 12.61], [-7.4, 7.97, 12.63], [2.56, 4.5, 12.68], [-5.43, 11.18, 12.73], [1.97, 2.95, 13.54], [0.09, 2.85, 13.6], [-4.94, 12.94, 13.65], [2.16, 6.12, 13.67], [-5.24, 9.64, 15.5], [-7.4, 9.59, 15.53], [2.56, 6.12, 15.57], [-5.43, 12.8, 15.63], [1.97, 4.58, 16.44], [0.09, 4.47, 16.5], [-4.94, 7.78, 16.54], [-7.71, 7.74, 16.57], [-5.24, 11.26, 18.4], [2.46, 4.44, 18.42], [-7.31, 7.75, 18.47], [-5.43, 7.64, 18.53], [1.97, 6.2, 19.33], [0.09, 6.1, 19.39], [-4.94, 9.41, 19.44], [-7.71, 9.37, 19.46], [-5.25, 12.92, 21.28], [2.45, 6.09, 21.33], [-7.31, 9.37, 21.34], [-5.41, 9.29, 21.43], [-7.91, 7.84, 22.23], [0.09, 0.95, 22.27], [-4.95, 11.1, 22.3], [2.18, 4.2, 22.26], [-5.19, 7.73, 24.14], [-7.37, 7.73, 24.23], [2.55, 4.21, 24.19], [-5.43, 11.0, 24.34], [1.96, 2.71, 25.04], [0.2, 2.6, 24.82], [-4.85, 12.74, 25.35], [1.94, 5.86, 24.73], [-0.44, 4.73, 6.97], [-2.42, 4.68, 6.81], [2.67, 8.01, 7.29], [-0.53, 1.12, 6.93], [-3.0, 6.41, 7.74], [-4.9, 6.36, 7.78], [-0.01, 2.88, 7.8], [-2.77, 2.9, 7.9], [-0.33, 6.38, 9.74], [-2.48, 6.29, 9.77], [-2.37, 2.87, 9.82], [-0.5, 2.75, 9.83], [1.97, 8.08, 10.63], [0.08, 7.99, 10.7], [-0.01, 4.52, 10.74], [-2.78, 4.48, 10.79], [-0.31, 1.23, 12.61], [2.46, 7.97, 12.63], [-2.38, 4.5, 12.68], [-0.5, 4.39, 12.73], [-2.96, 2.95, 13.54], [0.09, 9.63, 13.6], [-0.0, 6.16, 13.65], [-2.77, 6.12, 13.67], [-0.31, 2.85, 15.5], [-2.47, 2.81, 15.53], [-2.38, 6.12, 15.57], [-0.5, 6.02, 15.63], [-2.96, 4.58, 16.44], [-4.84, 4.47, 16.5], [-0.0, 1.0, 16.54], [2.16, 7.74, 16.57], [-0.31, 4.48, 18.4], [-2.47, 4.44, 18.42], [2.56, 7.75, 18.47], [-0.5, 0.86, 18.53], [-2.96, 6.2, 19.33], [-4.84, 6.1, 19.39], [-0.0, 2.63, 19.44], [-2.77, 2.59, 19.46], [-0.31, 6.11, 21.29], [-2.48, 6.05, 21.32], [-2.39, 2.62, 21.36], [-0.5, 2.53, 21.44], [1.94, 7.87, 22.23], [0.07, 7.74, 22.27], [0.03, 4.31, 22.34], [-2.83, 4.2, 22.37], [-0.36, 0.95, 24.19], [2.41, 7.72, 24.2], [-2.48, 4.3, 24.28], [-0.61, 4.16, 24.34], [-3.13, 2.74, 25.29], [-0.11, 9.36, 25.03], [0.04, 5.93, 25.26], [-2.94, 5.86, 25.15], [-6.61, 5.6, 50.79], [-2.2, 2.6, 50.61], [-7.1, 7.81, 49.91], [0.06, 2.89, 49.76], [-0.61, 9.25, 49.73], [-9.24, 7.54, 48.74], [-6.1, 4.59, 48.69], [-3.42, 2.72, 48.56], [-3.42, 11.09, 47.85], [2.02, 7.3, 47.65], [-3.6, 5.64, 45.77], [-8.01, 8.6, 45.46], [-3.09, 3.42, 44.9], [-0.41, 1.54, 44.66], [-7.15, 5.38, 44.64], [-0.99, 3.68, 43.65], [-1.63, 10.03, 43.64], [-4.32, 11.9, 43.4], [-4.3, 3.52, 42.84], [0.1, 0.55, 42.52], [-6.65, 5.39, 40.73], [-2.26, 2.42, 40.39], [-7.18, 7.6, 39.85], [0.01, 2.7, 39.6], [-0.64, 9.04, 39.59], [-9.27, 7.35, 38.59], [-6.16, 4.39, 38.59], [-3.48, 2.51, 38.33], [-3.49, 10.91, 37.79], [1.98, 7.08, 37.46], [-3.6, 5.64, 35.67], [-8.01, 8.6, 35.36], [-3.09, 3.42, 34.8], [-0.41, 1.54, 34.56], [-7.15, 5.38, 34.54], [-0.99, 3.68, 33.55], [-1.63, 10.03, 33.54], [-4.32, 11.9, 33.3], [-4.3, 3.52, 32.74], [0.1, 0.55, 32.42], [-6.28, 5.26, 29.92], [-2.26, 2.49, 30.29], [-6.91, 7.6, 29.53], [0.01, 2.76, 29.82], [-0.55, 9.19, 27.56], [-9.17, 7.45, 28.63], [-6.43, 4.64, 27.58], [-2.93, 2.78, 27.11], [-3.88, 11.0, 27.6], [2.4, 7.1, 27.31], [-4.14, 8.99, 50.79], [0.27, 5.99, 50.61], [-4.63, 11.2, 49.91], [2.52, 6.28, 49.76], [-3.07, 5.85, 49.73], [-6.78, 10.93, 48.74], [-3.63, 7.99, 48.69], [-0.95, 6.12, 48.56], [-5.89, 7.7, 47.85], [-0.45, 3.91, 47.65], [-1.13, 9.03, 45.77], [-5.54, 11.99, 45.46], [-0.62, 6.81, 44.9], [2.06, 4.94, 44.66], [-4.69, 8.77, 44.64], [1.48, 7.07, 43.65], [-4.1, 6.64, 43.64], [-6.78, 8.51, 43.4], [-1.83, 6.91, 42.84], [2.57, 3.94, 42.52], [-4.18, 8.78, 40.73], [0.2, 5.82, 40.39], [-4.71, 10.99, 39.85], [2.48, 6.09, 39.6], [-3.11, 5.65, 39.59], [-6.8, 10.74, 38.59], [-3.69, 7.78, 38.59], [-1.01, 5.91, 38.33], [-5.96, 7.51, 37.79], [-0.49, 3.69, 37.46], [-1.13, 9.03, 35.67], [-5.54, 11.99, 35.36], [-0.62, 6.81, 34.8], [2.06, 4.94, 34.56], [-4.69, 8.77, 34.54], [1.48, 7.07, 33.55], [-4.1, 6.64, 33.54], [-6.78, 8.51, 33.3], [-1.83, 6.91, 32.74], [2.57, 3.94, 32.42], [-3.98, 8.84, 30.51], [0.25, 6.32, 30.2], [-4.69, 11.13, 29.88], [2.6, 6.69, 29.69], [-3.04, 5.73, 29.06], [-6.79, 10.91, 28.79], [-3.5, 8.03, 28.3], [-0.85, 5.96, 28.1], [-5.74, 7.9, 27.38], [-0.09, 3.71, 27.54]], "relaxed_positions_A": [[-5.37, 4.73, 6.97], [-2.42, 11.46, 6.81], [-2.27, 8.01, 7.29], [-0.53, 7.91, 6.93], [-7.93, 6.41, 7.74], [-4.9, 13.14, 7.78], [-0.01, 9.66, 7.8], [-2.77, 9.68, 7.9], [-5.26, 6.38, 9.74], [-7.41, 6.29, 9.77], [-2.37, 9.66, 9.82], [-0.5, 9.54, 9.83], [-2.96, 8.08, 10.63], [-4.86, 7.99, 10.7], [-4.94, 4.52, 10.74], [-2.78, 11.26, 10.79], [-0.31, 8.01, 12.61], [-2.47, 7.97, 12.63], [-2.38, 11.28, 12.68], [-5.43, 4.39, 12.73], [-2.96, 9.74, 13.54], [-4.84, 9.63, 13.6], [-4.94, 6.16, 13.65], [-7.71, 6.12, 13.67], [-0.31, 9.64, 15.5], [-2.47, 9.59, 15.53], [-7.31, 6.12, 15.57], [-5.43, 6.02, 15.63], [-2.96, 11.36, 16.44], [-4.84, 11.26, 16.5], [-0.0, 7.78, 16.54], [-2.77, 7.74, 16.57], [-5.24, 4.48, 18.4], [-2.47, 11.22, 18.42], [-2.38, 7.75, 18.47], [-0.5, 7.64, 18.53], [-7.9, 6.2, 19.33], [-4.84, 12.88, 19.39], [-0.0, 9.41, 19.44], [-2.77, 9.37, 19.46], [-5.25, 6.11, 21.28], [-7.41, 6.08, 21.32], [-2.39, 9.37, 21.36], [-0.5, 9.3, 21.43], [-2.94, 7.82, 22.23], [-4.82, 7.71, 22.24], [-4.98, 4.29, 22.34], [-2.79, 10.99, 22.3], [-0.35, 7.73, 24.19], [-2.53, 7.68, 24.27], [-2.44, 11.04, 24.22], [-5.48, 4.2, 24.36], [-2.99, 9.49, 25.09], [-4.76, 9.39, 24.82], [-4.97, 5.97, 25.34], [-7.83, 5.88, 25.02], [-5.37, 11.51, 6.97], [2.52, 4.68, 6.81], [-7.2, 8.01, 7.29], [-5.46, 7.91, 6.93], [1.93, 6.41, 7.74], [0.04, 6.36, 7.78], [-4.94, 9.66, 7.8], [-7.7, 9.68, 7.9], [4.61, 6.38, 9.74], [2.46, 6.29, 9.77], [-7.3, 9.66, 9.82], [-5.43, 9.54, 9.83], [-7.9, 8.08, 10.63], [0.08, 1.21, 10.7], [-4.94, 11.3, 10.74], [2.16, 4.48, 10.79], [-5.24, 8.01, 12.61], [-7.4, 7.97, 12.63], [2.56, 4.5, 12.68], [-5.43, 11.18, 12.73], [1.97, 2.95, 13.54], [0.09, 2.85, 13.6], [-4.94, 12.94, 13.65], [2.16, 6.12, 13.67], [-5.24, 9.64, 15.5], [-7.4, 9.59, 15.53], [2.56, 6.12, 15.57], [-5.43, 12.8, 15.63], [1.97, 4.58, 16.44], [0.09, 4.47, 16.5], [-4.94, 7.78, 16.54], [-7.71, 7.74, 16.57], [-5.24, 11.26, 18.4], [2.46, 4.44, 18.42], [-7.31, 7.75, 18.47], [-5.43, 7.64, 18.53], [1.97, 6.2, 19.33], [0.09, 6.1, 19.39], [-4.94, 9.41, 19.44], [-7.71, 9.37, 19.46], [-5.26, 12.92, 21.28], [2.45, 6.09, 21.34], [-7.3, 9.37, 21.34], [-5.4, 9.29, 21.43], [-7.9, 7.84, 22.22], [0.1, 0.96, 22.27], [-4.95, 11.1, 22.3], [2.18, 4.19, 22.25], [-5.23, 7.72, 24.13], [-7.4, 7.73, 24.22], [2.56, 4.22, 24.17], [-5.43, 11.01, 24.34], [1.96, 2.72, 25.03], [0.2, 2.61, 24.84], [-4.85, 12.73, 25.36], [1.95, 5.87, 24.7], [-0.44, 4.73, 6.97], [-2.42, 4.68, 6.81], [2.67, 8.01, 7.29], [-0.53, 1.12, 6.93], [-3.0, 6.41, 7.74], [-4.9, 6.36, 7.78], [-0.01, 2.88, 7.8], [-2.77, 2.9, 7.9], [-0.33, 6.38, 9.74], [-2.48, 6.29, 9.77], [-2.37, 2.87, 9.82], [-0.5, 2.75, 9.83], [1.97, 8.08, 10.63], [0.08, 7.99, 10.7], [-0.01, 4.52, 10.74], [-2.78, 4.48, 10.79], [-0.31, 1.23, 12.61], [2.46, 7.97, 12.63], [-2.38, 4.5, 12.68], [-0.5, 4.39, 12.73], [-2.96, 2.95, 13.54], [0.09, 9.63, 13.6], [-0.0, 6.16, 13.65], [-2.77, 6.12, 13.67], [-0.31, 2.85, 15.5], [-2.47, 2.81, 15.53], [-2.38, 6.12, 15.57], [-0.5, 6.02, 15.63], [-2.96, 4.58, 16.44], [-4.84, 4.47, 16.5], [-0.0, 1.0, 16.54], [2.16, 7.74, 16.57], [-0.31, 4.48, 18.4], [-2.47, 4.44, 18.42], [2.56, 7.75, 18.47], [-0.5, 0.86, 18.53], [-2.96, 6.2, 19.33], [-4.84, 6.1, 19.39], [-0.0, 2.63, 19.44], [-2.77, 2.59, 19.46], [-0.31, 6.11, 21.3], [-2.48, 6.05, 21.33], [-2.39, 2.62, 21.36], [-0.5, 2.53, 21.44], [1.95, 7.88, 22.23], [0.07, 7.74, 22.27], [0.03, 4.3, 22.34], [-2.84, 4.2, 22.37], [-0.35, 0.95, 24.2], [2.43, 7.73, 24.2], [-2.47, 4.31, 24.27], [-0.6, 4.17, 24.34], [-3.11, 2.76, 25.28], [-0.07, 9.36, 25.02], [0.06, 5.92, 25.26], [-2.97, 5.86, 25.14], [-6.64, 5.62, 50.77], [-2.23, 2.62, 50.59], [-7.12, 7.83, 49.89], [0.03, 2.91, 49.74], [-0.64, 9.27, 49.71], [-9.27, 7.56, 48.72], [-6.13, 4.62, 48.67], [-3.45, 2.75, 48.54], [-3.45, 11.11, 47.83], [1.99, 7.32, 47.63], [-3.63, 5.66, 45.75], [-8.03, 8.62, 45.44], [-3.12, 3.44, 44.88], [-0.43, 1.56, 44.64], [-7.18, 5.4, 44.62], [-1.02, 3.7, 43.63], [-1.66, 10.05, 43.62], [-4.34, 11.92, 43.38], [-4.33, 3.54, 42.82], [0.07, 0.57, 42.5], [-6.67, 5.41, 40.71], [-2.29, 2.44, 40.37], [-7.21, 7.62, 39.83], [-0.02, 2.72, 39.58], [-0.67, 9.06, 39.57], [-9.3, 7.37, 38.57], [-6.18, 4.41, 38.56], [-3.51, 2.53, 38.31], [-3.52, 10.93, 37.77], [1.95, 7.1, 37.44], [-3.63, 5.66, 35.65], [-8.03, 8.62, 35.34], [-3.12, 3.44, 34.78], [-0.43, 1.56, 34.54], [-7.18, 5.4, 34.52], [-1.02, 3.7, 33.53], [-1.66, 10.05, 33.52], [-4.34, 11.92, 33.28], [-4.33, 3.54, 32.72], [0.07, 0.57, 32.4], [-6.27, 5.27, 29.93], [-2.25, 2.48, 30.25], [-6.92, 7.59, 29.53], [0.01, 2.73, 29.8], [-0.48, 9.18, 27.6], [-9.16, 7.41, 28.6], [-6.38, 4.61, 27.6], [-2.88, 2.77, 27.1], [-3.82, 10.94, 27.58], [2.38, 7.03, 27.31], [-4.17, 9.01, 50.77], [0.24, 6.01, 50.59], [-4.66, 11.22, 49.89], [2.5, 6.3, 49.74], [-3.1, 5.87, 49.71], [-6.8, 10.95, 48.72], [-3.66, 8.01, 48.67], [-0.98, 6.14, 48.54], [-5.92, 7.72, 47.83], [-0.47, 3.93, 47.63], [-1.16, 9.05, 45.75], [-5.57, 12.01, 45.44], [-0.65, 6.83, 44.88], [2.03, 4.96, 44.64], [-4.71, 8.79, 44.62], [1.45, 7.09, 43.63], [-4.13, 6.66, 43.62], [-6.81, 8.53, 43.38], [-1.86, 6.93, 42.82], [2.54, 3.96, 42.5], [-4.21, 8.8, 40.71], [0.18, 5.84, 40.37], [-4.74, 11.01, 39.83], [2.45, 6.11, 39.58], [-3.13, 5.67, 39.57], [-6.83, 10.76, 38.57], [-3.72, 7.8, 38.56], [-1.04, 5.93, 38.31], [-5.99, 7.53, 37.77], [-0.52, 3.71, 37.44], [-1.16, 9.05, 35.65], [-5.57, 12.01, 35.34], [-0.65, 6.83, 34.78], [2.03, 4.96, 34.54], [-4.71, 8.79, 34.52], [1.45, 7.09, 33.53], [-4.13, 6.66, 33.52], [-6.81, 8.53, 33.28], [-1.86, 6.93, 32.72], [2.54, 3.96, 32.4], [-3.96, 8.82, 30.51], [0.22, 6.24, 30.2], [-4.62, 11.11, 29.87], [2.58, 6.62, 29.69], [-3.07, 5.67, 29.11], [-6.77, 10.9, 28.83], [-3.48, 7.98, 28.31], [-0.88, 5.93, 28.1], [-5.76, 7.91, 27.39], [-0.01, 3.71, 27.51]], "largest_force_eV_per_A": 0.017}, "notes_on_the_results": {"warnings": ["The joined cell has rearranged, moving an atom of Se in As₂Se₃ by 1.9 Å, and another search could end elsewhere."]}, "run_times": ["structure search with the learned potential PET-MAD and D3 (268 atoms): 560 s on 16 vCPUs (AMD EPYC).", "r²SCAN+rVV10 potentials and edges of a bulk crystal in our DFT code, 2 runs (8 to 20 atoms): 4 to 7 s each on 16 vCPUs (AMD EPYC).", "HSE06 band edges of a bulk crystal in our DFT code, 2 runs (8 to 20 atoms): 5 to 35 s each on 16 vCPUs (AMD EPYC).", "r²SCAN+rVV10 relaxation of a slab in our DFT code, 3 runs (100 to 268 atoms): 143 to 1,525 s each on 16 vCPUs (AMD EPYC, Intel Xeon).", "r²SCAN+rVV10 single point of a slab in our DFT code, 3 runs (100 to 268 atoms): 52 to 900 s each on 16 vCPUs (AMD EPYC, Intel Xeon)."]}